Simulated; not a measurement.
{"formula": "Au3TaSe4", "space_group": "P-43m", "property": "band gap", "method": {"name": "HSE06, without phonons or spin–orbit coupling, but for the values that name the coupling", "program": "dft", "known_error": "In our tests on 150 semiconductors to which it gave 1 to 4 eV, HSE06 missed the measured gap by 0.3 eV on average, and was up to about 1 eV too narrow in ionic ones."}, "notes": ["The change that spin–orbit coupling makes to the gap is from HSE06 made self-consistent with it."], "values": {"band_gap_eV": 1.29, "gap_type": "indirect", "valence_top_at": "R", "conduction_bottom_at": "Γ", "least_direct_gap_eV": 1.77, "least_direct_gap_at": "Γ", "band_gap_with_spin_orbit_eV": 1.29, "least_direct_gap_with_spin_orbit_eV": 1.53}, "structure": {"cell": {"a": 6.012}, "sites": [["Au", "3c", 0, 0.5, 0.5], ["Ta", "1b", 0.5, 0.5, 0.5], ["Se", "4e", 0.259, 0.259, 0.259]], "relaxed_in": "r²SCAN+rVV10", "starting_structure": "a guess, made by putting other elements into another crystal's structure, and relaxing or resizing it with learned potentials"}, "ground_state": {"method": "r²SCAN+rVV10", "program": "dft", "energy_above_hull_meV_per_atom": 112, "band_gap_eV": 0.66, "band_gap_with_spin_orbit_eV": 0.62, "magnetic_order": "none"}, "run_times": {"this_property": ["HSE06 single point with band energies, 2 runs (8 atoms): 10 s (3×3×3 k-mesh, bands at 1 k-point) and 32 s (5×5×5 k-mesh, bands at 3 k-points) on 16 vCPUs (AMD EPYC).", "HSE06+SOC single point with band energies (8 atoms, 3×3×3 k-mesh, bands at 1 k-point): 70 s on 16 vCPUs (AMD EPYC).", "Together these used 30 vCPU-minutes."]}}